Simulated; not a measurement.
{"material": "P6₃/mmc Sr(0001) on P-3m1 Ba₅Nb₄O₁₅(0001)", "family": "metals on semiconductors and insulators", "design": {"substrate": "Ba5Nb4O15", "film": "Sr", "fit": 1}, "method": "One abrupt interface between two stoichiometric slabs in vacuum, at 0 K, with the film strained to the substrate. Indices are on the axes of each space group's standard setting. Each crystal was relaxed beforehand in r²SCAN+rVV10 in VASP. The learned potential PET-MAD ranked its faces and endings, and with D3 chose the arrangement, and but for magnetic metals and some other magnets set the film's thinning and inner displacements and each slab's far face, which DFT holds as they are. r²SCAN+rVV10 in our DFT code (PAW, 480 eV, dipole correction) relaxed up to 6 Å on each side of the interface, and the same atoms of each slab alone, for up to three pairs of endings. The values are those of the pair with the highest work of separation less the cost of its two cuts, which is the potential's less what the bare slabs gain in DFT. Band edges are those of the unstrained bulk crystals in HSE06, plus any spin–orbit shift from r²SCAN in VASP, lined up by the atoms' potentials in each slab's middle, and followed to the interface along any field there.", "check_against_measurements": {"summary": "The barriers were compared with published measurements on 249 pairs, whatever face was measured and with a pair's two barriers related by its measured gap, and were 0.45 eV off for electrons and 0.53 for holes (root mean square), with the largest misses on wide gaps. Their differences between two substrates under one metal beat predicting none, though for electrons only narrowly without the gaps of over 5 eV, but those between two metals on one substrate didn't: they were 0.44 eV off against 0.38, though 70% of those measured at 0.2 eV or more had the right sign. The works were compared with those of 62 pairs, mostly from liquid drops on ceramics or glass and then raised by 28% (the median by which the solid metals' calculated surface energies exceed their liquids' measured surface tensions), and were 0.76 J/m² too high on average, most of all on nitrides, SiC and diamond, and their differences were worse than predicting none (1.04 against 0.54 J/m²). The dipole is unchecked. Where two metals' barriers were calculated to differ by 0.65 eV or more, the measured difference was typically a third of that, so a ranking of metals is the calculation's, and may not hold in real contacts. The 25 electron barriers that were calculated at 0.6 eV or less, with 1.5 eV or more for holes, were 0.5 eV too low on average. About a fifth of the library was added after this comparison: most of its magnets, ordered alloys and semimetals, every crystal of over 24 atoms, and those with Pr, Nd or a noble gas. Eleven electron barriers with those metals, seven of them Cr's, were then 0.77 eV off, or 0.43 without Cr on BN, which was 2.2 eV too low. Three more were stopped unfinished.", "properties": {"electron barrier": {"bar": "missed, with an error in a change of substrate of 0.63 eV, against a bar of 0.40 and 1.31 for predicting no change", "least_change_taken_as_resolved": "0.65 eV"}, "hole barrier": {"bar": "missed, with an error in a change of substrate of 0.80 eV, against a bar of 0.40 and 1.71 for predicting no change", "least_change_taken_as_resolved": "0.8 eV"}}, "failed": {"a barrier's change between two metals on one substrate": "an error of 0.44 eV, against a bar of 0.40 and 0.38 for predicting no change", "work of separation": "an error in a change of 1.04 J/m², against a bar of 0.45 and 0.54 for predicting no change"}}, "known_limit": "Against measurements of liquid metals on crystals with a gap, this method's works of separation did worse than predicting no change. They are those of ideal, clean faces, and can be many times the measured ones, above all on diamond, SiC and nitrides.", "warnings": ["Nothing tests how far the two crystals would react in time, or whether this interface could be grown. Other faces, endings or oxygen contents can give very different values."], "caution": "Some of these results are doubtful; see the notes after them.", "substrate": {"formula": "Ba5Nb4O15", "space_group": "P-3m1", "lattice_lengths_A": [5.789, 5.789, 11.753], "face": "(0001)", "cells_in_the_ending": 1, "outer_planes_before_relaxing": "Ba, O₃ at 0.5 Å, Nb at 1.3 Å, BaO₃ at 2.7 Å", "on_the_relaxed_bare_face": "each element's outermost atom lies at a depth of 0.0 Å for Ba, 0.3 Å for O and 1.1 Å for Nb", "hse06_gap_eV": 4.1, "r2scan_rvv10_gap_without_spin_orbit_coupling_eV": 3.18, "spin_orbit_coupling_included": true, "bare_ionisation_energy_eV": 5.95, "bare_electron_affinity_eV": 1.85}, "film": {"formula": "Sr", "space_group": "P6_3/mmc", "lattice_lengths_A": [4.275, 4.275, 7.102], "face": "(0001)", "cells_in_the_ending": 1, "outer_planes_before_relaxing": "Sr, Sr at 3.6 Å", "note": "The lattice lengths are the unstrained crystal's, and the bare levels the strained film's.", "bare_work_function_eV": 2.71}, "fit": "7 cells of Sr(0001) on 4 of Ba₅Nb₄O₁₅(0001), with [1-540] along [11-20], in 116.1 Å² and 220 atoms; the film is strained by +2.4% and +2.4% in the plane and −0.9% along its normal", "values": {"electron_barrier_eV": 0.49, "hole_barrier_eV": 3.61, "work_of_separation_J_per_m2": 1.5, "shortest_distance_across_A": 2.28, "interface_dipole_eV": 0.37}, "standard_errors": {}, "definitions": {"electron_barrier_eV": "The substrate's conduction edge less the Fermi level.", "hole_barrier_eV": "The Fermi level less the substrate's valence edge.", "work_of_separation_J_per_m2": "The energy to part the interface into two relaxed slabs, with the film still strained.", "shortest_distance_across_A": "The shortest distance between an atom of the substrate and one of the film.", "interface_dipole_eV": "How far joining raises the film's levels against the substrate's, from where a common vacuum level puts them."}, "search": ["the learned potential PET-MAD, with D3's dispersion, relaxed 32 placings, and has a work of separation of 1.41 J/m² for this one", "Ba₅Nb₄O₁₅ ends, before relaxing and in one cell of its face, in Ba, O₃ at 0.5 Å, Nb at 1.3 Å, BaO₃ at 2.7 Å", "Sr ends, before relaxing and in one cell of its face, in Sr, Sr at 3.6 Å"], "other_endings": [], "bonding": "shortest distance across 2.28 Å (Sr–O, the film's atom first); contacts within 1.17 times their covalent radii and 0.7 Å of both atoms' shortest: Sr–O 18.1 per nm² at 2.28–2.60 Å, Sr–Nb 1.7 per nm² at 3.18–3.19 Å", "structure": {"cell_A": [[11.578, 0.0, 0.0], [-5.789, 10.027, 0.0], [0.0, 0.0, 48.0]], "symbols": "Ba O O O Nb Ba O O O Nb Ba O O O Nb O O O Ba Nb O O O Ba Ba O O O Nb Ba O O O Nb Ba O O O Nb O O O Ba Nb O O O Ba Ba O O O Nb Ba O O O Nb Ba O O O Nb O O O Ba Nb O O O Ba Ba O O O Nb Ba O O O Nb Ba O O O Nb O O O Ba Nb O O O Ba Ba O O O Nb Ba O O O Nb Ba O O O Nb O O O Ba Nb O O O Ba Ba O O O Nb Ba O O O Nb Ba O O O Nb O O O Ba Nb O O O Ba Ba O O O Nb Ba O O O Nb Ba O O O Nb O O O Ba Nb O O O Ba Ba O O O Nb Ba O O O Nb Ba O O O Nb O O O Ba Nb O O O Ba Sr Sr Sr Sr Sr Sr Sr Sr Sr Sr Sr Sr Sr Sr Sr Sr Sr Sr Sr Sr Sr Sr Sr Sr Sr Sr Sr Sr", "substrate_atoms": 192, "positions_from_the_learned_potential_A": [[0.0, 3.35, 7.23], [2.9, 3.38, 7.49], [1.41, 0.83, 7.48], [4.37, 0.81, 7.49], [-0.0, 0.0, 8.3], [2.89, 1.67, 9.54], [-0.0, 1.72, 9.8], [1.41, 4.15, 9.8], [-1.41, 4.16, 9.79], [0.0, 3.34, 10.84], [0.0, 0.0, 12.07], [4.34, 2.51, 12.07], [1.45, 2.51, 12.07], [-0.0, 5.01, 12.07], [2.89, 1.67, 13.31], [2.89, 3.32, 14.33], [1.47, 0.85, 14.33], [4.32, 0.85, 14.33], [-0.0, 3.34, 14.53], [0.0, 0.0, 15.81], [-0.0, 1.65, 16.63], [1.47, 4.19, 16.63], [-1.47, 4.19, 16.63], [2.89, 1.67, 17.11], [-0.0, 3.34, 18.79], [2.89, 3.37, 19.26], [1.43, 0.82, 19.26], [4.36, 0.82, 19.26], [0.0, 0.0, 20.09], [2.89, 1.67, 21.37], [-0.0, 1.7, 21.56], [1.43, 4.17, 21.56], [-1.43, 4.17, 21.56], [-0.0, 3.34, 22.59], [0.0, 0.0, 23.83], [4.34, 2.51, 23.83], [1.45, 2.51, 23.83], [-0.0, 5.01, 23.83], [2.9, 1.67, 24.95], [2.89, 3.34, 26.18], [1.46, 0.84, 26.1], [4.34, 0.83, 26.19], [-0.0, 3.35, 26.21], [-5.79, 10.03, 27.36], [-0.0, 1.63, 28.34], [1.52, 4.2, 28.63], [-1.54, 4.22, 28.64], [2.89, 1.68, 28.35], [-2.89, 8.36, 7.23], [0.0, 8.39, 7.49], [-1.48, 5.84, 7.48], [1.47, 5.82, 7.49], [-2.9, 5.01, 8.3], [-0.0, 6.69, 9.54], [-2.9, 6.73, 9.8], [-1.48, 9.17, 9.8], [-4.3, 9.17, 9.79], [-2.89, 8.36, 10.84], [-2.89, 5.01, 12.07], [1.45, 7.52, 12.07], [-1.45, 7.52, 12.07], [-2.89, 10.03, 12.07], [-0.0, 6.68, 13.31], [-0.0, 8.33, 14.33], [-1.43, 5.86, 14.33], [1.43, 5.86, 14.33], [-2.89, 8.36, 14.53], [-2.89, 5.01, 15.81], [-2.89, 6.66, 16.63], [-1.43, 9.2, 16.63], [-4.36, 9.2, 16.63], [-0.0, 6.68, 17.11], [-2.89, 8.36, 18.79], [-0.0, 8.38, 19.26], [-1.47, 5.84, 19.26], [1.47, 5.84, 19.26], [-2.89, 5.01, 20.09], [-0.0, 6.68, 21.37], [-2.89, 6.71, 21.56], [-1.47, 9.18, 21.56], [-4.32, 9.18, 21.56], [-2.89, 8.36, 22.59], [-2.89, 5.01, 23.83], [1.45, 7.52, 23.83], [-1.45, 7.52, 23.83], [-2.89, 10.03, 23.83], [0.0, 6.69, 24.97], [0.0, 8.34, 26.2], [-1.44, 5.86, 26.2], [1.44, 5.85, 26.2], [-2.89, 8.35, 26.22], [-2.88, 5.03, 27.41], [-2.91, 6.61, 28.63], [-1.37, 9.25, 28.63], [-4.38, 9.2, 28.35], [0.01, 6.68, 28.45], [5.79, 3.35, 7.23], [8.69, 3.38, 7.49], [7.2, 0.83, 7.48], [10.15, 0.81, 7.49], [5.79, 0.0, 8.3], [8.68, 1.67, 9.54], [5.79, 1.72, 9.8], [7.2, 4.15, 9.8], [4.38, 4.16, 9.79], [5.79, 3.34, 10.84], [5.79, -0.0, 12.07], [10.13, 2.51, 12.07], [7.24, 2.51, 12.07], [5.79, 5.01, 12.07], [8.68, 1.67, 13.31], [8.68, 3.32, 14.33], [7.26, 0.85, 14.33], [10.11, 0.85, 14.33], [5.79, 3.34, 14.53], [5.79, -0.0, 15.81], [5.79, 1.65, 16.63], [7.26, 4.19, 16.63], [4.32, 4.19, 16.63], [8.68, 1.67, 17.11], [5.79, 3.34, 18.79], [8.68, 3.37, 19.26], [7.22, 0.82, 19.26], [10.15, 0.82, 19.26], [5.79, -0.0, 20.09], [8.68, 1.67, 21.37], [5.79, 1.7, 21.56], [7.21, 4.17, 21.56], [4.36, 4.17, 21.56], [5.79, 3.34, 22.59], [5.79, -0.0, 23.83], [10.13, 2.51, 23.83], [7.24, 2.51, 23.83], [5.79, 5.01, 23.83], [8.68, 1.67, 24.95], [8.68, 3.34, 26.19], [7.24, 0.83, 26.18], [10.12, 0.84, 26.1], [5.79, 3.34, 26.25], [0.01, 10.01, 27.41], [5.8, 1.57, 28.59], [7.32, 4.24, 28.59], [4.24, 4.21, 28.6], [8.68, 1.67, 28.35], [2.9, 8.36, 7.23], [5.79, 8.39, 7.49], [4.31, 5.84, 7.48], [7.26, 5.82, 7.49], [2.89, 5.01, 8.3], [5.79, 6.69, 9.54], [2.89, 6.73, 9.8], [4.3, 9.17, 9.8], [1.49, 9.17, 9.79], [2.89, 8.36, 10.84], [2.89, 5.01, 12.07], [-4.34, 7.52, 12.07], [4.34, 7.52, 12.07], [8.68, -0.0, 12.07], [5.79, 6.68, 13.31], [5.79, 8.33, 14.33], [4.36, 5.86, 14.33], [7.21, 5.86, 14.33], [2.89, 8.36, 14.53], [2.89, 5.01, 15.81], [2.89, 6.66, 16.63], [4.36, 9.2, 16.63], [1.43, 9.2, 16.63], [5.79, 6.68, 17.11], [2.89, 8.36, 18.79], [5.79, 8.38, 19.26], [4.32, 5.84, 19.26], [7.26, 5.84, 19.26], [2.89, 5.01, 20.09], [5.79, 6.68, 21.37], [2.89, 6.71, 21.56], [4.32, 9.18, 21.56], [1.47, 9.18, 21.56], [2.89, 8.36, 22.59], [2.89, 5.01, 23.83], [-4.34, 7.52, 23.83], [4.34, 7.52, 23.83], [8.68, -0.0, 23.83], [5.79, 6.68, 24.95], [5.79, 8.34, 26.1], [4.34, 5.85, 26.19], [7.24, 5.85, 26.18], [2.89, 8.35, 26.22], [2.88, 5.01, 27.41], [2.9, 6.58, 28.64], [4.37, 9.21, 28.34], [1.38, 9.23, 28.64], [5.8, 6.68, 28.35], [-2.48, 7.15, 40.77], [-3.31, 9.54, 37.35], [-2.39, 7.29, 34.0], [-3.13, 8.55, 30.14], [5.79, 10.01, 40.77], [-0.83, 2.38, 37.35], [5.78, 10.01, 33.62], [-0.05, 3.04, 30.14], [4.96, 5.71, 40.77], [4.13, 8.11, 37.35], [5.16, 5.77, 33.84], [3.19, 8.47, 30.14], [8.27, 2.85, 40.77], [7.44, 5.24, 37.35], [8.21, 2.65, 33.84], [-2.85, 5.08, 30.61], [1.65, 8.58, 40.77], [6.61, 0.94, 37.35], [1.72, 8.43, 34.0], [5.79, 3.34, 30.17], [0.83, 4.28, 40.77], [-0.01, 6.67, 37.35], [0.65, 4.3, 34.0], [0.04, 9.96, 30.6], [4.13, 1.42, 40.77], [3.3, 3.81, 37.35], [3.98, 1.57, 33.84], [2.81, 5.02, 30.61]], "relaxed_positions_A": [[0.0, 3.35, 7.23], [2.9, 3.38, 7.49], [1.41, 0.83, 7.48], [4.37, 0.81, 7.49], [-0.0, 0.0, 8.3], [2.89, 1.67, 9.54], [-0.0, 1.72, 9.8], [1.41, 4.15, 9.8], [-1.41, 4.16, 9.79], [0.0, 3.34, 10.84], [0.0, 0.0, 12.07], [4.34, 2.51, 12.07], [1.45, 2.51, 12.07], [0.0, 5.01, 12.07], [2.89, 1.67, 13.31], [2.89, 3.32, 14.33], [1.47, 0.85, 14.33], [4.32, 0.85, 14.33], [0.0, 3.34, 14.53], [0.0, 0.0, 15.81], [0.0, 1.65, 16.63], [1.47, 4.19, 16.63], [-1.47, 4.19, 16.63], [2.89, 1.67, 17.11], [0.0, 3.34, 18.79], [2.89, 3.37, 19.26], [1.43, 0.82, 19.26], [4.36, 0.82, 19.26], [0.0, 0.0, 20.09], [2.89, 1.67, 21.37], [0.0, 1.7, 21.56], [1.43, 4.17, 21.56], [-1.43, 4.17, 21.56], [0.0, 3.34, 22.59], [0.0, 0.0, 23.83], [4.34, 2.51, 23.83], [1.45, 2.51, 23.83], [0.0, 5.01, 23.83], [2.9, 1.67, 24.95], [2.9, 3.34, 26.19], [1.46, 0.84, 26.09], [4.34, 0.83, 26.19], [0.01, 3.36, 26.22], [-5.78, 10.02, 27.35], [-0.0, 1.63, 28.32], [1.53, 4.2, 28.63], [-1.52, 4.21, 28.63], [2.9, 1.68, 28.35], [-2.89, 8.36, 7.23], [0.0, 8.39, 7.49], [-1.48, 5.84, 7.48], [1.47, 5.82, 7.49], [-2.9, 5.01, 8.3], [-0.0, 6.69, 9.54], [-2.9, 6.73, 9.8], [-1.48, 9.17, 9.8], [-4.3, 9.17, 9.79], [-2.89, 8.36, 10.84], [-2.89, 5.01, 12.07], [1.45, 7.52, 12.07], [-1.45, 7.52, 12.07], [-2.89, 10.03, 12.07], [0.0, 6.68, 13.31], [0.0, 8.33, 14.33], [-1.43, 5.86, 14.33], [1.43, 5.86, 14.33], [-2.89, 8.36, 14.53], [-2.89, 5.01, 15.81], [-2.89, 6.66, 16.63], [-1.43, 9.2, 16.63], [-4.36, 9.2, 16.63], [0.0, 6.68, 17.11], [-2.89, 8.36, 18.79], [0.0, 8.38, 19.26], [-1.47, 5.84, 19.26], [1.47, 5.84, 19.26], [-2.89, 5.01, 20.09], [0.0, 6.68, 21.37], [-2.89, 6.71, 21.56], [-1.47, 9.18, 21.56], [-4.32, 9.18, 21.56], [-2.89, 8.36, 22.59], [-2.89, 5.01, 23.83], [1.45, 7.52, 23.83], [-1.45, 7.52, 23.83], [-2.89, 10.03, 23.83], [0.0, 6.68, 24.97], [0.0, 8.34, 26.2], [-1.43, 5.85, 26.2], [1.44, 5.85, 26.2], [-2.88, 8.35, 26.21], [-2.88, 5.02, 27.41], [-2.9, 6.6, 28.62], [-1.37, 9.24, 28.63], [-4.37, 9.2, 28.31], [0.01, 6.68, 28.43], [5.79, 3.35, 7.23], [8.69, 3.38, 7.49], [7.2, 0.83, 7.48], [10.15, 0.81, 7.49], [5.79, 0.0, 8.3], [8.68, 1.67, 9.54], [5.79, 1.72, 9.8], [7.2, 4.15, 9.8], [4.38, 4.16, 9.79], [5.79, 3.34, 10.84], [5.79, 0.0, 12.07], [10.13, 2.51, 12.07], [7.24, 2.51, 12.07], [5.79, 5.01, 12.07], [8.68, 1.67, 13.31], [8.68, 3.32, 14.33], [7.26, 0.85, 14.33], [10.11, 0.85, 14.33], [5.79, 3.34, 14.53], [5.79, 0.0, 15.81], [5.79, 1.65, 16.63], [7.26, 4.19, 16.63], [4.32, 4.19, 16.63], [8.68, 1.67, 17.11], [5.79, 3.34, 18.79], [8.68, 3.37, 19.26], [7.22, 0.82, 19.26], [10.15, 0.82, 19.26], [5.79, 0.0, 20.09], [8.68, 1.67, 21.37], [5.79, 1.7, 21.56], [7.21, 4.17, 21.56], [4.36, 4.17, 21.56], [5.79, 3.34, 22.59], [5.79, 0.0, 23.83], [10.13, 2.51, 23.83], [7.24, 2.51, 23.83], [5.79, 5.01, 23.83], [8.68, 1.67, 24.95], [8.69, 3.34, 26.19], [7.24, 0.83, 26.19], [10.12, 0.84, 26.09], [5.79, 3.34, 26.26], [0.0, 10.01, 27.41], [5.81, 1.56, 28.61], [7.33, 4.23, 28.61], [4.25, 4.22, 28.61], [8.68, 1.67, 28.35], [2.9, 8.36, 7.23], [5.79, 8.39, 7.49], [4.31, 5.84, 7.48], [7.26, 5.82, 7.49], [2.89, 5.01, 8.3], [5.79, 6.69, 9.54], [2.89, 6.73, 9.8], [4.3, 9.17, 9.8], [1.49, 9.17, 9.79], [2.89, 8.36, 10.84], [2.89, 5.01, 12.07], [-4.34, 7.52, 12.07], [4.34, 7.52, 12.07], [8.68, 0.0, 12.07], [5.79, 6.68, 13.31], [5.79, 8.33, 14.33], [4.36, 5.86, 14.33], [7.21, 5.86, 14.33], [2.89, 8.36, 14.53], [2.89, 5.01, 15.81], [2.89, 6.66, 16.63], [4.36, 9.2, 16.63], [1.43, 9.2, 16.63], [5.79, 6.68, 17.11], [2.89, 8.36, 18.79], [5.79, 8.38, 19.26], [4.32, 5.84, 19.26], [7.26, 5.84, 19.26], [2.89, 5.01, 20.09], [5.79, 6.68, 21.37], [2.89, 6.71, 21.56], [4.32, 9.18, 21.56], [1.47, 9.18, 21.56], [2.89, 8.36, 22.59], [2.89, 5.01, 23.83], [-4.34, 7.52, 23.83], [4.34, 7.52, 23.83], [8.68, 0.0, 23.83], [5.79, 6.68, 24.95], [5.79, 8.34, 26.09], [4.34, 5.85, 26.19], [7.24, 5.85, 26.19], [2.89, 8.34, 26.22], [2.88, 5.02, 27.41], [2.91, 6.6, 28.64], [4.38, 9.21, 28.32], [1.39, 9.23, 28.63], [5.79, 6.67, 28.35], [-2.46, 7.15, 40.82], [-3.3, 9.55, 37.4], [-2.35, 7.29, 34.02], [-3.18, 8.54, 30.15], [5.81, 10.02, 40.82], [-0.82, 2.38, 37.4], [5.79, 10.02, 33.66], [-0.01, 2.99, 30.15], [4.98, 5.72, 40.82], [4.15, 8.11, 37.4], [5.25, 5.82, 33.78], [3.21, 8.51, 30.15], [8.29, 2.86, 40.82], [7.45, 5.25, 37.4], [8.21, 2.55, 33.77], [-2.79, 5.08, 30.6], [1.67, 8.59, 40.82], [6.63, 0.95, 37.4], [1.7, 8.39, 34.02], [5.79, 3.34, 30.16], [0.84, 4.29, 40.82], [0.01, 6.68, 37.4], [0.64, 4.33, 34.03], [0.02, 9.91, 30.59], [4.15, 1.42, 40.82], [3.32, 3.82, 37.4], [3.9, 1.63, 33.77], [2.79, 5.05, 30.59]], "largest_force_eV_per_A": 0.019}, "notes_on_the_results": {"warnings": ["The joined cell has rearranged, moving an atom of Sr in Sr by 3.3 Å, and another search could end elsewhere.", "In the joined cell, through much of the slab of Sr, some distances between neighbours have changed by about 0.5 Å beyond any strain, so it may no longer have the structure that is named."]}, "run_times": ["structure search with the learned potential PET-MAD and D3 (220 atoms): 505 s on 16 vCPUs (AMD EPYC).", "r²SCAN+rVV10 potentials and edges of a bulk crystal in our DFT code (24 atoms): 6 s on 16 vCPUs (AMD EPYC).", "HSE06 band edges of a bulk crystal in our DFT code (24 atoms): 9 s on 60 vCPUs (AMD EPYC).", "r²SCAN+rVV10 relaxation of a slab in our DFT code, 2 runs (192 to 220 atoms): 299 to 775 s each on 16 vCPUs (AMD EPYC, Intel Xeon).", "r²SCAN+rVV10 single point of a slab in our DFT code, 2 runs (192 to 220 atoms): 227 to 471 s each on 60 vCPUs (Intel Xeon).", "r²SCAN+rVV10 relaxation of a slab in our DFT code (28 atoms): 64 s on 16 vCPUs (Intel Xeon).", "r²SCAN+rVV10 single point of a slab in our DFT code (28 atoms): 135 s on 16 vCPUs (Intel Xeon)."]}